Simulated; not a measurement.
{"material": "Pca2₁ Bi₂WO₆(010) on I4/mmm BaO₂(001)", "family": "junctions of semiconductors and insulators", "design": {"substrate": "BaO2", "film": "Bi2WO6", "fit": 1}, "method": "Our DFT code. r²SCAN+rVV10 with PAW at 480 eV and a dipole correction, on two stoichiometric slabs that meet at one interface, in vacuum. A metal's slab is about 12 Å thick, and another's about 18 to 22 Å, or less in the densest crystals. The learned potential PET-MAD, with D3, thins the strained film, relaxes each slab's far face, and searches the placings of a few stored endings. It moves a magnetic metal, and some other magnets, only as a whole, and those thin as a usual metal does. For up to three pairs of endings, DFT then relaxes up to 6 Å on each side of the interface, with the rest of the film rigid, and the same atoms of each slab alone. The values are those of the pair with the highest work of separation less the cost of its two cuts, which is the potential's less what the bare slabs gain in DFT. Band edges are the unstrained bulk crystals' in HSE06, plus spin–orbit shifts from r²SCAN in VASP where an element is as heavy as Cu (in a magnet, only with Se, Br, Te or I). They are lined up by the atoms' potentials in each slab's middle, and followed to the interface along any field there. Where a metal's carriers enter r²SCAN's own bands, they are read just behind the relaxed atoms. The crystals were relaxed once beforehand in VASP's r²SCAN+rVV10, and PET-MAD ranked their faces.", "check_against_measurements": {"summary": "The valence offsets were compared with published measurements on 103 pairs, whatever face was measured, and the conduction offsets on 40, many of them derived from measured gaps. They were 0.91 and 0.93 eV off (root mean square). Half of the valence offsets were within 0.38 eV, but 19 missed by over 1 eV, and the worst by 3.9 eV. Sorted afterwards, those with a face that is said to be made neutral by a partly filled plane, or with a warning of a field, did no better than predicting no change, and those with a gap of over 6 eV were about 1.2 eV off. The work and the dipole are unchecked. About a fifth of the library was added after this comparison: most of its magnets, ordered alloys and semimetals, every crystal of over 24 atoms, and those with Pr, Nd or a noble gas.", "properties": {"valence offset": {"bar": "missed, with a mean error in a change of 0.92 eV, against a bar of 0.35 and 1.76 for predicting no change", "least_change_taken_as_resolved": "0.95 eV"}, "conduction offset": {"bar": "missed, with a mean error in a change of 0.70 eV, against a bar of 0.35 and 1.42 for predicting no change", "least_change_taken_as_resolved": "0.95 eV"}}}, "known_limit": "Our DFT code often warns that a k-mesh, which is shifted off Γ, lacks the crystal's symmetry. For 107 bulk crystals with that warning, the HSE06 gaps were within 0.1 eV of VASP's. Its effect on the slabs is untested.", "no_result": "The band edges of bulk Bi₂WO₆ couldn't be calculated, so no DFT was run on the interface. The electrons did not reach self-consistency.", "run_times": ["r²SCAN+rVV10 potentials and edges of a bulk crystal in our DFT code, 2 runs (3 to 36 atoms): 4 to 12 s each on 16 vCPUs (AMD EPYC, Intel Xeon).", "HSE06 band edges of a bulk crystal in our DFT code (3 atoms): 8 s on 16 vCPUs (AMD EPYC).", "HSE06 band edges of a bulk crystal in our DFT code (36 atoms): 23 s on 60 vCPUs (AMD EPYC).", "structure search with the learned potential PET-MAD and D3 (108 atoms): 309 s on 16 vCPUs (AMD EPYC)."]}